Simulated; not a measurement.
{"reaction": "RuHCl(CO)3 + AlH3 → RuH2(CO)3 + AlH2Cl", "what": "Exchange of ligands in the gas: Cl on Ru changes places with H on the Al of AlH3.", "about": "One reaction of two uncharged molecules in the gas. The first is a precursor for atomic layer or chemical vapour deposition, a fragment of one or the product of its earlier exchanges, and the other a co-reactant, etchant, by-product or radical that it may meet. Such reactions run where doses overlap, and are only analogues of those on a surface. The reaction was listed by rule, so the same pair may react faster in another way, and its molecules may never have been made. Each is taken as a monomer, though some, such as BH3 and many of Al's, dimerise. Formulas show which atoms are joined, and no multiple bonds.", "method": {"program": "PySCF 2.15.1, in Gaussian basis sets with density fitting. Elements beyond Kr have scalar-relativistic core potentials, and lighter ones no relativity.", "search": "The learned potential OrbMol-v2 searched each molecule's shapes, conformers and spins. It sought the path from random guesses with the bonds half made, and by drawing the free molecules together, and followed each saddle down on both sides. Isomers of one complex are taken to interconvert freely.", "structures": "The lowest few forms of each molecule and the lowest path's saddles were relaxed in ωB97X-D3(BJ), in def2-TZVP with def2-SVP on C and H. So were that path's intermediates, and the reactants' complex and the deepest one where the potential binds them by over 34 kJ/mol, in one whole spin. That functional also gave the harmonic vibrations (by finite differences), the dipoles, the Mayer bond orders and the Hirshfeld charges, whose free atoms are spherical, spin-restricted Hartree–Fock ones.", "energies": "Single points on those structures in def2-TZVPD, with no counterpoise correction. ωB97M-V is the main method, and each molecule has the spin that is lowest in it. Open shells are unrestricted, and so is a singlet saddle, pair's complex or molecule with a partly filled d shell, where ωB97X-D3(BJ) finds that lower. Those states were tested for stability only in that functional, from which the others start. The d⁰ molecules of Cr, Ru and Os were tested too, unless a doubt says otherwise, but are taken as open shells only where all four functionals prefer that by 8 kJ/mol or more, since exact exchange favours it. Other singlet molecules are restricted and untested. r²SCAN has no exact exchange, and usually puts barriers too low. Spin–orbit coupling is left out, but for the levels of free O, OH and halogen atoms, which are from separate first-order PBE0 runs in our DFT code.", "CCSD(T)": "On restricted Hartree–Fock orbitals with a frozen core, in def2-TZVPP, plus MP2's change on going to def2-QZVPP. It isn't extrapolated to a complete basis. Transition metals' outer s and p shells, and the d shells of Ga to Br and In to I, are correlated in these valence bases with no counterpoise correction, which overbinds their saddles and complexes (by up to 26 kJ/mol, or 39%, in a few tests in MP2).", "thermal_terms": "Ideal gases at 1 bar, of rigid rotors with unscaled harmonic vibrations, each in one conformer. The entropy of modes under about 100 cm⁻¹ is damped by Grimme's formula. All the methods share these terms.", "rates": "Transition-state theory from the free reactants over each saddle, with Eckart's tunnelling. That is in series with their meeting, as hard spheres 5 Å across, and with the products' parting, by detailed balance with such a meeting (or for a single product, with its falling apart at kT/h). They're forward rates, in the limit of high pressure, with any complex in a steady state. An error of 10 kJ/mol changes one eightfold at 300 °C. The shared entropies' error can be tenfold too, and isn't in the spread."}, "known_errors": ["Against measurements on small molecules, ωB97M-V missed three of our five marks. Its reaction enthalpies are off by 7 kJ/mol on average (8%) in 27 cases with no transition metal, which passed, and by 20 (24%) in 14 with one, which missed. Its 16 rates of abstraction are off threefold on average, which passed. Its 12 other rates are off twentyfold, and their changes between like cases by 106%, which missed. The worst are its only two of transition metals: Ti(NMe2)4 with NH3 is ten million times too slow, for no known reason, and Fe(CO)4 with H2, which changes spin, 20,000 times too fast. Its 20 activation energies are off by 7 kJ/mol (42%), which missed. In that order CCSD(T), which lacks that Ti case, is off by 6%, 16%, elevenfold, eightfold and 21%. Four more cases have no calculated rate. Nearly all the rates are of silanes and germanes, and none is of Mo, W, Ru, Rh or Ir, nor of an exchange between centres, a silylation, an addition to an oxo or a transfer of O.", "In 47 random cases with a rate, most of them small, a separate search from other random starts gave one over ten times higher in 1 (2%), by 300,000 times, and over ten times lower in 2.", "DFT refines only the potential's lowest saddle for a stage, unless that fails. "], "molecules": {"RuHCl(CO)3": {"spin": "singlet", "reacting_bonds": ["Ru–Cl 2.33 Å, order 0.82"], "charges_e": ["Ru +0.27"], "dipole_D": 3.08, "symmetry_number": 1}, "AlH3": {"spin": "singlet", "reacting_bonds": ["Al–H 1.59 Å, order 0.95"], "charges_e": ["Al +0.49"], "dipole_D": 0.0, "symmetry_number": 6}, "RuH2(CO)3": {"spin": "singlet", "reacting_bonds": ["Ru–H 1.54 Å, order 0.90"], "charges_e": ["Ru +0.21"], "dipole_D": 1.45, "symmetry_number": 1}, "AlH2Cl": {"spin": "singlet", "reacting_bonds": ["Al–Cl 2.10 Å, order 1.18"], "charges_e": ["Al +0.52"], "dipole_D": 1.3, "symmetry_number": 2}}, "reaction_enthalpy_at_298_K_kJ_mol": {"ωB97M-V": -71.9, "PW6B95-D3(BJ)": -69.2, "PBE0-D3(BJ)": -72.6, "r²SCAN-D4": -74.6, "CCSD(T)": -68.3, "range": "6.3 kJ/mol, 9% of their mean size", "signs": "agree"}, "of_which_zero_point_kJ_mol": 4.2, "reaction_entropy_at_298_K_J_mol_K": 15.1, "ωB97M-V_reaction_free_energy_at_1_bar_kJ_mol": {"100 °C": -77.8, "200 °C": -79.8, "300 °C": -81.8, "400 °C": -83.8}, "paths": [{"whole_spin": "singlet", "tries": 64, "path": "The lowest found. A lower one may exist.", "stages": [{"no_barrier": "On the potential the free reactants can fall together into an intermediate with both the old and the new bonds with no barrier. ωB97X-D3(BJ) single points at 24 places on that approach, from +3 to -245 kJ/mol over those molecules in their lowest spins, show none over 4 kJ/mol, though one between two of them wouldn't show, and that functional and basis tend to bind more than ωB97M-V does."}, {"no_barrier": "On the potential the free products can fall together into an intermediate with both the old and the new bonds with no barrier. ωB97X-D3(BJ) single points at 18 places on that approach, from +3 to -177 kJ/mol over those molecules in their lowest spins, show none over 4 kJ/mol, though one between two of them wouldn't show, and that functional and basis tend to bind more than ωB97M-V does."}], "lowest_complexes_found": [{"what": "the products' complex", "enthalpy_over_the_free_reactants_at_298_K_kJ_mol": {"ωB97M-V": -287.8, "PW6B95-D3(BJ)": -276.5, "PBE0-D3(BJ)": -285.9, "r²SCAN-D4": -283.5, "range": "11.3 kJ/mol, 4% of their mean size", "signs": "agree"}, "entropy_at_298_K_J_mol_K": -159.2, "parting": ["Ru–Cl 3.93 Å, order 0.00", "Al–H 1.85 Å, order 0.35"], "forming": ["Ru–H 1.70 Å, order 0.54", "Al–Cl 2.11 Å, order 1.14"], "other_bonds_between_the_two": ["Ru–Al 2.47 Å, order 0.58", "Ru–H 1.76 Å, order 0.46"], "charge_on_the_first_reactants_atoms_e": -0.01}, {"what": "an intermediate with both the old and the new bonds", "enthalpy_over_the_free_reactants_at_298_K_kJ_mol": {"ωB97M-V": -228.9, "PW6B95-D3(BJ)": -222.4, "PBE0-D3(BJ)": -225.5, "r²SCAN-D4": -223.2, "range": "6.5 kJ/mol, 3% of their mean size", "signs": "agree"}, "entropy_at_298_K_J_mol_K": -161.6, "parting": ["Ru–Cl 2.53 Å, order 0.48", "Al–H 1.81 Å, order 0.35"], "forming": ["Ru–H 1.69 Å, order 0.54", "Al–Cl 2.22 Å, order 0.75"], "other_bonds_between_the_two": ["Ru–Al 2.70 Å, order 0.31"], "charge_on_the_first_reactants_atoms_e": 0.12}, {"what": "the reactants' complex", "enthalpy_over_the_free_reactants_at_298_K_kJ_mol": {"ωB97M-V": -156.3, "PW6B95-D3(BJ)": -144.4, "PBE0-D3(BJ)": -146.7, "r²SCAN-D4": -139.1, "range": "17.2 kJ/mol, 12% of their mean size", "signs": "agree"}, "entropy_at_298_K_J_mol_K": -159.3, "parting": ["Ru–Cl 2.40 Å, order 0.93", "Al–H 1.82 Å, order 0.39"], "forming": ["Ru–H 1.70 Å, order 0.52", "Al–Cl 4.50 Å, order 0.02"], "other_bonds_between_the_two": ["Ru–Al 2.47 Å, order 0.60", "H–Al 1.86 Å, order 0.36"], "charge_on_the_first_reactants_atoms_e": 0.04}]}], "rates": {"no_saddle": "The methods enter only by the reaction's free energy, so their agreement says nothing of the rate's error.", "°C": [100, 200, 300, 400], "log10_rate_constant_cm3_per_molecule_and_s": {"hard spheres": [-9.4, -9.3, -9.3, -9.2]}, "ωB97M-V_log10_chance_per_collision": [0.0, 0.0, 0.0, 0.0], "ωB97M-V_limited_at_300_°C_by": "the reactants' meeting, so this is only a ceiling, and the need to line up can make the real rate far lower"}, "doubts": ["Some of these results are doubtful; see the notes after them."], "notes_on_the_results": {"doubts": ["At 100 °C and 1 bar a complex's free energy in ωB97M-V is 150 kJ/mol under both the free reactants' and the products'. So once collisions have cooled it the pair can be held there, and the products may come far more slowly than this rate, which counts only free reactants."]}, "run_times": ["search over shapes, conformers and spins, with the learned potential OrbMol-v2, 4 runs (4 to 9 atoms): 13 to 45 s each on 4 vCPUs (AMD EPYC, Intel Xeon).", "ωB97X-D3(BJ) relaxations and vibrations, and single points in four functionals, in PySCF, 2 runs (9 atoms): 298 to 597 s each on 8 vCPUs (AMD EPYC).", "ωB97X-D3(BJ) relaxations and vibrations, and single points in four functionals, in PySCF, 2 runs (4 atoms): 15 to 25 s each on 4 vCPUs (AMD EPYC).", "search for a reaction's path, with the learned potential OrbMol-v2 (13 atoms): 211 s on 16 vCPUs (Intel Xeon).", "ωB97X-D3(BJ) single points along a path, in PySCF, 2 runs (13 atoms): 657 to 701 s each on 8 vCPUs (AMD EPYC).", "ωB97X-D3(BJ) relaxation of a complex, its vibrations, and single points in four functionals, in PySCF, 3 runs (13 atoms): 1,496 to 2,030 s each on 8 vCPUs (AMD EPYC).", "CCSD(T) in a triple-zeta basis, and MP2 in that and a quadruple-zeta one, in PySCF, 2 runs (9 atoms): 845 to 1,111 s each on 16 vCPUs (AMD EPYC).", "CCSD(T) in a triple-zeta basis, and MP2 in that and a quadruple-zeta one, in PySCF, 2 runs (4 atoms): 7 to 17 s each on 4 vCPUs (AMD EPYC)."]}